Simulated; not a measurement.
{"formula": "Hf2(AsO4)2(SO4)", "space_group": "Cc", "property": "infrared spectrum", "method": {"name": "r²SCAN, from the harmonic vibrations at Γ and the Born charges", "program": "dft", "known_error": "In our tests of r²SCAN on 200 measured infrared and Raman lines of 41 crystals, half of the frequencies were within 1.6% and nine in ten within 7%, soft ones worst, but no intensity was compared with a measurement."}, "notes": ["By symmetry, the optical modes are 49A′ + 50A″, seen in both Raman and infrared spectra.", "Only a few kinds of bond are examined in naming a mode's motion, so it may also stretch others.", "The lines are at their harmonic, transverse frequencies, and a negative one is imaginary. Stability away from Γ wasn't calculated. Intensities are areas, averaged over directions and for a mole of the formula as it's written. A relative one has the largest as 100. Brackets give the direction of the field that is absorbed. Only the main shares of the kinetic energy are given.", "The values leave out spin–orbit coupling.", "The remaining notes are on the crystal's structure and ground state.", "The gap in r²SCAN is typically 20 to 30% too narrow, by our tests."], "caution": "Some of these results are doubtful; see the notes after them.", "values": {"infrared_active_lines": 99, "strongest_line_cm-1": 862, "its_intensity_km_per_mol": 2042, "total_intensity_km_per_mol": 17105, "highest_polar_longitudinal_frequency_cm-1": 1227, "lines": [{"frequency_cm-1": -21, "symmetry": "A″ (∥ b)", "relative_intensity": 0, "raman_active": true, "kinetic_energy": "O 87%", "motion": "turns AsO₄ groups"}, {"frequency_cm-1": 41, "symmetry": "A″ (∥ b)", "relative_intensity": 0, "raman_active": true, "kinetic_energy": "O 82%"}, {"frequency_cm-1": 49, "symmetry": "A′ (⊥ b)", "relative_intensity": 0, "raman_active": true, "kinetic_energy": "O 83%"}, {"frequency_cm-1": 71, "symmetry": "A′ (⊥ b)", "relative_intensity": 0, "raman_active": true, "kinetic_energy": "O 53%, Hf 37%"}, {"frequency_cm-1": 84, "symmetry": "A″ (∥ b)", "relative_intensity": 0, "raman_active": true, "kinetic_energy": "O 67%, Hf 17%"}, {"frequency_cm-1": 86, "symmetry": "A′ (⊥ b)", "relative_intensity": 0, "raman_active": true, "kinetic_energy": "O 60%, Hf 24%, As 16%"}, {"frequency_cm-1": 91, "symmetry": "A′ (⊥ b)", "relative_intensity": 0, "raman_active": true, "kinetic_energy": "Hf 60%, O 24%"}, {"frequency_cm-1": 92, "symmetry": "A″ (∥ b)", "relative_intensity": 0, "raman_active": true, "kinetic_energy": "Hf 44%, O 31%, As 23%"}, {"frequency_cm-1": 96, "symmetry": "A′ (⊥ b)", "relative_intensity": 0, "raman_active": true, "kinetic_energy": "O 46%, Hf 37%, As 16%"}, {"frequency_cm-1": 99, "symmetry": "A″ (∥ b)", "relative_intensity": 0, "raman_active": true, "kinetic_energy": "Hf 48%, As 26%, O 23%"}, {"frequency_cm-1": 101, "symmetry": "A″ (∥ b)", "relative_intensity": 0, "raman_active": true, "kinetic_energy": "O 63%, As 17%, Hf 17%"}, {"frequency_cm-1": 105, "symmetry": "A′ (⊥ b)", "relative_intensity": 0, "raman_active": true, "kinetic_energy": "Hf 42%, O 39%, As 16%"}, {"frequency_cm-1": 111, "symmetry": "A″ (∥ b)", "relative_intensity": 0, "raman_active": true, "kinetic_energy": "O 48%, Hf 27%, As 24%"}, {"frequency_cm-1": 114, "symmetry": "A′ (⊥ b)", "relative_intensity": 1, "raman_active": true, "kinetic_energy": "O 42%, As 41%, Hf 16%", "motion": "shifts AsO₄ groups"}, {"frequency_cm-1": 118, "symmetry": "A′ (⊥ b)", "relative_intensity": 0, "raman_active": true, "kinetic_energy": "O 65%, As 18%, Hf 15%"}, {"frequency_cm-1": 118, "symmetry": "A″ (∥ b)", "relative_intensity": 0, "raman_active": true, "kinetic_energy": "Hf 44%, O 37%"}, {"frequency_cm-1": 124, "symmetry": "A′ (⊥ b)", "relative_intensity": 0, "raman_active": true, "kinetic_energy": "O 70%, S 19%", "motion": "shifts SO₄ groups"}, {"frequency_cm-1": 127, "symmetry": "A″ (∥ b)", "relative_intensity": 0, "raman_active": true, "kinetic_energy": "O 59%, Hf 28%"}, {"frequency_cm-1": 138, "symmetry": "A′ (⊥ b)", "relative_intensity": 0, "raman_active": true, "kinetic_energy": "O 81%"}, {"frequency_cm-1": 154, "symmetry": "A″ (∥ b)", "relative_intensity": 0, "raman_active": true, "kinetic_energy": "O 65%, Hf 20%"}, {"frequency_cm-1": 158, "symmetry": "A″ (∥ b)", "relative_intensity": 0, "raman_active": true, "kinetic_energy": "O 65%, Hf 25%"}, {"frequency_cm-1": 160, "symmetry": "A′ (⊥ b)", "relative_intensity": 0, "raman_active": true, "kinetic_energy": "O 75%"}, {"frequency_cm-1": 166, "symmetry": "A″ (∥ b)", "relative_intensity": 5, "raman_active": true, "kinetic_energy": "O 67%"}, {"frequency_cm-1": 169, "symmetry": "A″ (∥ b)", "relative_intensity": 0, "raman_active": true, "kinetic_energy": "O 57%, Hf 38%"}, {"frequency_cm-1": 172, "symmetry": "A′ (⊥ b)", "relative_intensity": 7, "raman_active": true, "kinetic_energy": "O 72%, Hf 19%"}, {"frequency_cm-1": 188, "symmetry": "A′ (⊥ b)", "relative_intensity": 7, "raman_active": true, "kinetic_energy": "O 62%, Hf 25%"}, {"frequency_cm-1": 193, "symmetry": "A″ (∥ b)", "relative_intensity": 2, "raman_active": true, "kinetic_energy": "O 67%, Hf 26%"}, {"frequency_cm-1": 194, "symmetry": "A′ (⊥ b)", "relative_intensity": 11, "raman_active": true, "kinetic_energy": "O 64%, Hf 28%"}, {"frequency_cm-1": 198, "symmetry": "A′ (⊥ b)", "relative_intensity": 8, "raman_active": true, "kinetic_energy": "O 83%"}, {"frequency_cm-1": 199, "symmetry": "A″ (∥ b)", "relative_intensity": 4, "raman_active": true, "kinetic_energy": "O 57%, Hf 35%"}, {"frequency_cm-1": 207, "symmetry": "A″ (∥ b)", "relative_intensity": 0, "raman_active": true, "kinetic_energy": "O 53%, Hf 38%"}, {"frequency_cm-1": 211, "symmetry": "A′ (⊥ b)", "relative_intensity": 3, "raman_active": true, "kinetic_energy": "O 48%, Hf 47%"}, {"frequency_cm-1": 214, "symmetry": "A″ (∥ b)", "relative_intensity": 10, "raman_active": true, "kinetic_energy": "O 69%, Hf 20%"}, {"frequency_cm-1": 224, "symmetry": "A″ (∥ b)", "relative_intensity": 2, "raman_active": true, "kinetic_energy": "O 76%"}, {"frequency_cm-1": 225, "symmetry": "A′ (⊥ b)", "relative_intensity": 0, "raman_active": true, "kinetic_energy": "O 82%"}, {"frequency_cm-1": 243, "symmetry": "A″ (∥ b)", "relative_intensity": 0, "raman_active": true, "kinetic_energy": "O 81%"}, {"frequency_cm-1": 248, "symmetry": "A′ (⊥ b)", "relative_intensity": 26, "raman_active": true, "kinetic_energy": "O 76%"}, {"frequency_cm-1": 248, "symmetry": "A″ (∥ b)", "relative_intensity": 13, "raman_active": true, "kinetic_energy": "O 75%"}, {"frequency_cm-1": 251, "symmetry": "A′ (⊥ b)", "relative_intensity": 4, "raman_active": true, "kinetic_energy": "O 86%"}, {"frequency_cm-1": 261, "symmetry": "A′ (⊥ b)", "relative_intensity": 3, "raman_active": true, "kinetic_energy": "O 84%"}, {"frequency_cm-1": 272, "symmetry": "A″ (∥ b)", "relative_intensity": 8, "raman_active": true, "kinetic_energy": "O 82%"}, {"frequency_cm-1": 278, "symmetry": "A′ (⊥ b)", "relative_intensity": 27, "raman_active": true, "kinetic_energy": "O 93%"}, {"frequency_cm-1": 284, "symmetry": "A″ (∥ b)", "relative_intensity": 7, "raman_active": true, "kinetic_energy": "O 77%"}, {"frequency_cm-1": 293, "symmetry": "A′ (⊥ b)", "relative_intensity": 5, "raman_active": true, "kinetic_energy": "O 77%"}, {"frequency_cm-1": 307, "symmetry": "A″ (∥ b)", "relative_intensity": 6, "raman_active": true, "kinetic_energy": "O 91%"}, {"frequency_cm-1": 309, "symmetry": "A′ (⊥ b)", "relative_intensity": 4, "raman_active": true, "kinetic_energy": "O 93%", "motion": "bends AsO₄ groups"}, {"frequency_cm-1": 320, "symmetry": "A″ (∥ b)", "relative_intensity": 0, "raman_active": true, "kinetic_energy": "O 78%, As 17%"}, {"frequency_cm-1": 328, "symmetry": "A′ (⊥ b)", "relative_intensity": 0, "raman_active": true, "kinetic_energy": "O 85%", "motion": "bends AsO₄ groups"}, {"frequency_cm-1": 336, "symmetry": "A″ (∥ b)", "relative_intensity": 0, "raman_active": true, "kinetic_energy": "O 90%", "motion": "bends AsO₄ groups"}, {"frequency_cm-1": 341, "symmetry": "A′ (⊥ b)", "relative_intensity": 0, "raman_active": true, "kinetic_energy": "O 74%, As 22%", "motion": "bends AsO₄ groups"}, {"frequency_cm-1": 346, "symmetry": "A″ (∥ b)", "relative_intensity": 2, "raman_active": true, "kinetic_energy": "O 83%", "motion": "bends AsO₄ groups"}, {"frequency_cm-1": 353, "symmetry": "A′ (⊥ b)", "relative_intensity": 0, "raman_active": true, "kinetic_energy": "O 83%", "motion": "bends AsO₄ groups"}, {"frequency_cm-1": 359, "symmetry": "A′ (⊥ b)", "relative_intensity": 0, "raman_active": true, "kinetic_energy": "O 53%, As 38%", "motion": "bends AsO₄ groups"}, {"frequency_cm-1": 360, "symmetry": "A″ (∥ b)", "relative_intensity": 0, "raman_active": true, "kinetic_energy": "O 82%", "motion": "bends AsO₄ groups"}, {"frequency_cm-1": 379, "symmetry": "A″ (∥ b)", "relative_intensity": 0, "raman_active": true, "kinetic_energy": "O 54%, As 43%", "motion": "bends AsO₄ groups"}, {"frequency_cm-1": 384, "symmetry": "A′ (⊥ b)", "relative_intensity": 3, "raman_active": true, "kinetic_energy": "O 61%, As 34%", "motion": "bends AsO₄ groups"}, {"frequency_cm-1": 389, "symmetry": "A″ (∥ b)", "relative_intensity": 2, "raman_active": true, "kinetic_energy": "O 66%, As 31%", "motion": "bends AsO₄ groups"}, {"frequency_cm-1": 400, "symmetry": "A″ (∥ b)", "relative_intensity": 0, "raman_active": true, "kinetic_energy": "O 60%, As 36%", "motion": "bends AsO₄ groups"}, {"frequency_cm-1": 406, "symmetry": "A′ (⊥ b)", "relative_intensity": 1, "raman_active": true, "kinetic_energy": "O 50%, As 37%", "motion": "bends AsO₄ groups"}, {"frequency_cm-1": 406, "symmetry": "A″ (∥ b)", "relative_intensity": 0, "raman_active": true, "kinetic_energy": "O 54%, As 36%", "motion": "bends AsO₄ groups"}, {"frequency_cm-1": 411, "symmetry": "A′ (⊥ b)", "relative_intensity": 1, "raman_active": true, "kinetic_energy": "O 60%, As 31%", "motion": "bends AsO₄ groups"}, {"frequency_cm-1": 432, "symmetry": "A′ (⊥ b)", "relative_intensity": 0, "raman_active": true, "kinetic_energy": "O 100%", "motion": "bends SO₄ groups"}, {"frequency_cm-1": 435, "symmetry": "A″ (∥ b)", "relative_intensity": 0, "raman_active": true, "kinetic_energy": "O 99%", "motion": "bends SO₄ groups"}, {"frequency_cm-1": 440, "symmetry": "A′ (⊥ b)", "relative_intensity": 0, "raman_active": true, "kinetic_energy": "O 96%", "motion": "bends SO₄ groups"}, {"frequency_cm-1": 441, "symmetry": "A″ (∥ b)", "relative_intensity": 0, "raman_active": true, "kinetic_energy": "O 99%", "motion": "bends SO₄ groups"}, {"frequency_cm-1": 454, "symmetry": "A′ (⊥ b)", "relative_intensity": 12, "raman_active": true, "kinetic_energy": "O 62%, As 37%", "motion": "bends AsO₄ groups"}, {"frequency_cm-1": 464, "symmetry": "A″ (∥ b)", "relative_intensity": 0, "raman_active": true, "kinetic_energy": "O 63%, As 33%", "motion": "bends AsO₄ groups"}, {"frequency_cm-1": 481, "symmetry": "A′ (⊥ b)", "relative_intensity": 0, "raman_active": true, "kinetic_energy": "O 65%, As 30%", "motion": "bends AsO₄ groups"}, {"frequency_cm-1": 492, "symmetry": "A″ (∥ b)", "relative_intensity": 0, "raman_active": true, "kinetic_energy": "O 65%, As 28%", "motion": "bends AsO₄ groups"}, {"frequency_cm-1": 596, "symmetry": "A′ (⊥ b)", "relative_intensity": 0, "raman_active": true, "kinetic_energy": "O 70%, S 30%", "motion": "bends SO₄ groups"}, {"frequency_cm-1": 598, "symmetry": "A″ (∥ b)", "relative_intensity": 0, "raman_active": true, "kinetic_energy": "O 69%, S 31%", "motion": "bends SO₄ groups"}, {"frequency_cm-1": 604, "symmetry": "A″ (∥ b)", "relative_intensity": 0, "raman_active": true, "kinetic_energy": "O 69%, S 31%", "motion": "bends SO₄ groups"}, {"frequency_cm-1": 605, "symmetry": "A′ (⊥ b)", "relative_intensity": 2, "raman_active": true, "kinetic_energy": "O 70%, S 29%", "motion": "bends SO₄ groups"}, {"frequency_cm-1": 644, "symmetry": "A′ (⊥ b)", "relative_intensity": 2, "raman_active": true, "kinetic_energy": "O 70%, S 29%", "motion": "bends SO₄ groups"}, {"frequency_cm-1": 648, "symmetry": "A″ (∥ b)", "relative_intensity": 0, "raman_active": true, "kinetic_energy": "O 72%, S 27%", "motion": "bends SO₄ groups"}, {"frequency_cm-1": 846, "symmetry": "A′ (⊥ b)", "relative_intensity": 76, "raman_active": true, "kinetic_energy": "O 87%", "motion": "stretches As–O antisymmetrically"}, {"frequency_cm-1": 856, "symmetry": "A″ (∥ b)", "relative_intensity": 85, "raman_active": true, "kinetic_energy": "O 84%, As 16%", "motion": "stretches As–O antisymmetrically"}, {"frequency_cm-1": 856, "symmetry": "A′ (⊥ b)", "relative_intensity": 59, "raman_active": true, "kinetic_energy": "O 85%, As 15%", "motion": "stretches As–O antisymmetrically"}, {"frequency_cm-1": 860, "symmetry": "A″ (∥ b)", "relative_intensity": 11, "raman_active": true, "kinetic_energy": "O 86%", "motion": "stretches As–O antisymmetrically"}, {"frequency_cm-1": 862, "symmetry": "A′ (⊥ b)", "relative_intensity": 100, "raman_active": true, "kinetic_energy": "O 86%", "motion": "stretches As–O antisymmetrically"}, {"frequency_cm-1": 869, "symmetry": "A″ (∥ b)", "relative_intensity": 10, "raman_active": true, "kinetic_energy": "O 87%", "motion": "stretches As–O antisymmetrically"}, {"frequency_cm-1": 871, "symmetry": "A′ (⊥ b)", "relative_intensity": 20, "raman_active": true, "kinetic_energy": "O 86%", "motion": "stretches As–O antisymmetrically"}, {"frequency_cm-1": 881, "symmetry": "A″ (∥ b)", "relative_intensity": 29, "raman_active": true, "kinetic_energy": "O 86%", "motion": "stretches As–O antisymmetrically"}, {"frequency_cm-1": 885, "symmetry": "A′ (⊥ b)", "relative_intensity": 3, "raman_active": true, "kinetic_energy": "O 87%", "motion": "stretches As–O antisymmetrically"}, {"frequency_cm-1": 965, "symmetry": "A″ (∥ b)", "relative_intensity": 0, "raman_active": true, "kinetic_energy": "O 82%", "motion": "stretches As–O antisymmetrically"}, {"frequency_cm-1": 967, "symmetry": "A′ (⊥ b)", "relative_intensity": 8, "raman_active": true, "kinetic_energy": "O 88%", "motion": "stretches As–O"}, {"frequency_cm-1": 970, "symmetry": "A″ (∥ b)", "relative_intensity": 22, "raman_active": true, "kinetic_energy": "O 87%", "motion": "stretches As–O antisymmetrically"}, {"frequency_cm-1": 979, "symmetry": "A″ (∥ b)", "relative_intensity": 11, "raman_active": true, "kinetic_energy": "O 95%", "motion": "stretches As–O"}, {"frequency_cm-1": 987, "symmetry": "A′ (⊥ b)", "relative_intensity": 5, "raman_active": true, "kinetic_energy": "O 94%", "motion": "stretches As–O"}, {"frequency_cm-1": 990, "symmetry": "A″ (∥ b)", "relative_intensity": 0, "raman_active": true, "kinetic_energy": "O 99%", "motion": "stretches As–O symmetrically"}, {"frequency_cm-1": 1011, "symmetry": "A′ (⊥ b)", "relative_intensity": 0, "raman_active": true, "kinetic_energy": "O 100%", "motion": "stretches As–O symmetrically"}, {"frequency_cm-1": 1071, "symmetry": "A″ (∥ b)", "relative_intensity": 3, "raman_active": true, "kinetic_energy": "O 96%", "motion": "stretches S–O"}, {"frequency_cm-1": 1079, "symmetry": "A′ (⊥ b)", "relative_intensity": 35, "raman_active": true, "kinetic_energy": "O 81%, S 19%", "motion": "stretches S–O"}, {"frequency_cm-1": 1087, "symmetry": "A′ (⊥ b)", "relative_intensity": 53, "raman_active": true, "kinetic_energy": "O 75%, S 25%", "motion": "stretches S–O"}, {"frequency_cm-1": 1120, "symmetry": "A″ (∥ b)", "relative_intensity": 29, "raman_active": true, "kinetic_energy": "O 62%, S 38%", "motion": "stretches S–O antisymmetrically"}, {"frequency_cm-1": 1130, "symmetry": "A′ (⊥ b)", "relative_intensity": 43, "raman_active": true, "kinetic_energy": "O 58%, S 42%", "motion": "stretches S–O antisymmetrically"}, {"frequency_cm-1": 1168, "symmetry": "A″ (∥ b)", "relative_intensity": 0, "raman_active": true, "kinetic_energy": "O 65%, S 32%", "motion": "stretches S–O antisymmetrically"}, {"frequency_cm-1": 1175, "symmetry": "A′ (⊥ b)", "relative_intensity": 15, "raman_active": true, "kinetic_energy": "O 65%, S 34%", "motion": "stretches S–O antisymmetrically"}, {"frequency_cm-1": 1204, "symmetry": "A″ (∥ b)", "relative_intensity": 20, "raman_active": true, "kinetic_energy": "O 62%, S 37%", "motion": "stretches S–O antisymmetrically"}]}, "structure": {"cell": {"a": 15.705, "b": 9.029, "c": 9.437, "beta": 124.31}, "sites": [["Hf", "4a", 0, 0.2501, 0], ["Hf", "4a", 0.2172, 0.2498, 0.6451], ["As", "4a", 0.1126, 0.037, 0.8248], ["As", "4a", 0.4696, 0.1077, 0.8232], ["S", "4a", 0.248, 0.3883, 0.3173], ["O", "4a", 0.039, 0.0668, 0.1501], ["O", "4a", 0.0359, 0.1429, 0.8518], ["O", "4a", 0.0721, 0.3274, 0.5059], ["O", "4a", 0.1608, 0.3192, 0.1597], ["O", "4a", 0.1929, 0.1435, 0.8051], ["O", "4a", 0.1862, 0.072, 0.4962], ["O", "4a", 0.2365, 0.3737, 0.4604], ["O", "4a", 0.2557, 0.4541, 0.7874], ["O", "4a", 0.3435, 0.3135, 0.3593], ["O", "4a", 0.369, 0.2072, 0.7838], ["O", "4a", 0.4558, 0.0724, 0.3436], ["O", "4a", 0.4836, 0.1273, 0.6616]], "relaxed_in": "r²SCAN", "starting_structure": "a guess, made by putting other elements into another crystal's structure, and relaxing or resizing it with learned potentials"}, "ground_state": {"method": "r²SCAN", "program": "dft", "energy_above_hull_meV_per_atom": 0, "magnetic_order": "none"}, "notes_on_the_results": {"notes": ["The second strongest line, at 856 cm⁻¹, is 85% as strong as the strongest, so a small error could make them change places.", "The Born charges, as means over directions and each element's atoms, are 5.62 for Hf, 4.16 for As, 4.37 for S and −1.99 for O. A line's dipole needn't follow from the mean Born charges, since their principal values run from 3.20 to 4.73 for As, from 3.42 to 4.97 for S and from −4.34 to −0.81 for O.", "The lowest vibration at Γ, at 21i cm⁻¹, is too near zero to tell whether the crystal would distort."]}, "run_times": {"this_property": ["r²SCAN DFPT Γ-point phonons, permittivity and Born charges with their ground state (34 atoms, 16 k-points, further k-points of its own for the field's response): 3.6 min on 16 vCPUs (Intel Xeon)."]}}